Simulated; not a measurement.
{"formula": "LaYCo4P4", "space_group": "P4/mmm", "property": "orbital make-up of the electronic states", "method": {"name": "r²SCAN, with Löwdin's projections of the states", "program": "our DFT code", "known_error": "In our tests on 61 crystals, our DFT code and VASP agreed within 0.05 eV on a centre and 1 point on a share nine times in ten, but another choice of orbitals often changes a share by 10 to 60% of itself, and typically moves a centre by 0.1 eV, or by 0.3 for an early metal's d and 0.7 for a metal's p."}, "notes": ["Our DFT code projects the states on free atoms' orbitals, made orthogonal by Löwdin's method, and our own script averages over energy, so counts and shares are approximate.", "A shell's centre is the mean energy of the middle 80% of its filled states, over all its element's atoms, and its marks are the means around their 10% and 90% points. Its count includes its share of the bonds, so a formally empty shell has one too.", "Energies are from the Fermi level, and states are counted down to −12 eV, or −17 for La 5d, Y 4d and P 3p. A shell may have gaps between its marks, so its centre is a mean and needn't be a level. Weight in a distant band can pull a mark far out, and the centre too.", "Densities of states are of both spins, and are converged to about 5%, except beside narrow peaks and in dips. Those at the Fermi level are averaged over about 0.1 eV, so beside a steep edge they take in its tail.", "The rest of the states lies in shells that aren't named, such as most elements' outer s, or in no orbital, as between the atoms. Most metals' empty p shells aren't projected on, so their neighbours' counts and shares take in part of that weight.", "The d shells of La and Y are wide enough to take in part of the neighbours' states, so their weight in the filled states and at the Fermi level can be too high.", "The f shell of La is empty in the free atom, so its count is mixed in from other states, and its weight in the filled states and at the Fermi level depends much on the projection.", "The remaining notes are on the crystal's structure and ground state.", "r²SCAN can give a metal moments that are too large, or that the real one lacks, and can choose the wrong order."], "caution": "The crystal's structure or ground state is in some doubt; see the notes after the results.", "values": {"filled_shells": {"La 5d": {"electrons_per_atom": 2.2, "centre_eV": -3.1, "lower_mark_eV": null, "upper_mark_eV": -0.4}, "La 4f": {"electrons_per_atom": 0.2, "centre_eV": -1.85, "lower_mark_eV": -5.7, "upper_mark_eV": -0.2}, "Y 4d": {"electrons_per_atom": 2.3, "centre_eV": null, "lower_mark_eV": null, "upper_mark_eV": -0.5}, "Co 3d": {"electrons_per_atom": 8.0, "centre_eV": -2.3, "lower_mark_eV": -4.7, "upper_mark_eV": -0.8}, "P 3p": {"electrons_per_atom": 3.7, "centre_eV": -4.82, "lower_mark_eV": -6.8, "upper_mark_eV": -2.1}}, "states_at_the_fermi_level_per_eV_per_atom": 0.44, "mean_states_per_eV_per_atom_in_ranges_from_the_fermi_level": {"−1.5 to 0 eV": 0.86, "−0.3 to 0 eV": 0.49, "0 to 0.3 eV": 0.39, "0 to 1.5 eV": 0.51}, "shares_at_the_fermi_level_percent": {"Co 3d": 48, "P 3p": 19, "La 5d": 12, "Y 4d": 8, "La 4f": 3, "the rest": 10}, "states_at_the_fermi_level_per_eV_per_atom_of_its_element": {"La 5d": 0.52, "La 4f": 0.12, "Y 4d": 0.38, "Co 3d": 0.53, "P 3p": 0.21}}, "structure": {"cell": {"a": 3.838, "c": 10.072}, "sites": [["La", "1a", 0, 0, 0], ["Y", "1d", 0.5, 0.5, 0.5], ["Co", "4i", 0, 0.5, 0.2694], ["P", "2g", 0, 0, 0.3788], ["P", "2h", 0.5, 0.5, 0.159]], "relaxed_in": "r²SCAN", "starting_structure": "a guess, made by putting other elements into another crystal's structure, and relaxing or resizing it with learned potentials"}, "ground_state": {"method": "r²SCAN", "program": "our DFT code", "energy_above_hull_meV_per_atom": 0, "magnetic_order": "ferromagnetic", "kind_of_order_is_decided_in_this_method": false}, "notes_on_the_results": {"notes": ["Part of Y 4d lies far down, among the s bands, which pull its lower mark down to −10.5 eV, and can pull its centre too, which comes out at −3.59 eV, so neither is given as a value.", "Part of La 5d lies far down, among the s bands, which pull its lower mark down to −9.5 eV, so that isn't given as a value.", "Within 1.5 eV of the Fermi level the density of states, per eV and atom and averaged over about 0.1 eV, is highest (1.28) at the lower end of that range. Within 1.5 eV of the Fermi level it is lowest (0.33) at +0.40 eV.", "The remaining notes are on the crystal's structure and ground state.", "The magnetic order is undecided, since the lowest states are too close to rank with confidence."]}, "run_times": {"this_property": ["Our DFT code, r²SCAN single point with density of states (10 atoms, 324 k-points, 2,023-point k-mesh for the density of states, spin-polarised): 32 s on 16 vCPUs (AMD EPYC)."]}}